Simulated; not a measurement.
{"material": "P-3m1 Li₂CeP₂(0001) on Fm-3m ZrO₂(111)", "family": "junctions of semiconductors and insulators", "design": {"substrate": "ZrO2 Fm-3m", "film": "Li2CeP2", "fit": 1}, "method": "One abrupt interface between two stoichiometric slabs in vacuum, at 0 K, with the film strained to the substrate. Indices are on the axes of each space group's standard setting. Each crystal was relaxed beforehand in r²SCAN+rVV10 in VASP. The learned potential PET-MAD ranked its faces and endings, and with D3 chose the arrangement, and but for magnetic metals and some other magnets set the film's thinning and inner displacements and each slab's far face, which DFT holds as they are. r²SCAN+rVV10 in our DFT code (PAW, 480 eV, dipole correction) relaxed up to 6 Å on each side of the interface, and the same atoms of each slab alone, for up to three pairs of endings. The values are those of the pair with the highest work of separation less the cost of its two cuts, which is the potential's less what the bare slabs gain in DFT. Band edges are those of the unstrained bulk crystals in HSE06, plus any spin–orbit shift from r²SCAN in VASP, lined up by the atoms' potentials in each slab's middle, and followed to the interface along any field there.", "check_against_measurements": {"summary": "The valence offsets were compared with published measurements on 103 pairs, whatever face was measured, and the conduction offsets on 40, many of them derived from measured gaps. They were 0.91 and 0.93 eV off (root mean square). Half of the valence offsets were within 0.38 eV, but 19 missed by over 1 eV, and the worst by 3.9 eV. Sorted afterwards, those with a face that is said to be made neutral by a partly filled plane, or with a warning of a field, did no better than predicting no change, and those with a gap of over 6 eV were about 1.2 eV off. The work and the dipole are unchecked. About a fifth of the library was added after this comparison: most of its magnets, ordered alloys and semimetals, every crystal of over 24 atoms, and those with Pr, Nd or a noble gas.", "properties": {"valence offset": {"bar": "missed, with a mean error in a change of 0.92 eV, against a bar of 0.35 and 1.76 for predicting no change", "least_change_taken_as_resolved": "0.95 eV"}, "conduction offset": {"bar": "missed, with a mean error in a change of 0.70 eV, against a bar of 0.35 and 1.42 for predicting no change", "least_change_taken_as_resolved": "0.95 eV"}}}, "known_limit": "Our DFT code often warns that a k-mesh, which is shifted off Γ, lacks the crystal's symmetry. For 107 bulk crystals with that warning, the HSE06 gaps were within 0.1 eV of VASP's. Its effect on the slabs is untested.", "warnings": ["Nothing tests how far the two crystals would react in time, or whether this interface could be grown. Other faces, endings or oxygen contents can give very different values."], "substrate": {"formula": "ZrO2", "space_group": "Fm-3m", "lattice_lengths_A": [5.081, 5.081, 5.081], "face": "(111)", "cells_in_the_ending": 1, "outer_planes_before_relaxing": "O, Zr at 0.7 Å, O at 1.5 Å, O at 2.9 Å", "on_the_relaxed_bare_face": "each element's outermost atom lies at a depth of 0.0 Å for O and 0.8 Å for Zr", "hse06_gap_eV": 5.0, "r2scan_rvv10_gap_without_spin_orbit_coupling_eV": 3.89, "spin_orbit_coupling_included": true, "bare_ionisation_energy_eV": 7.88, "bare_electron_affinity_eV": 2.89}, "film": {"formula": "Li2CeP2", "space_group": "P-3m1", "lattice_lengths_A": [4.139, 4.139, 6.629], "face": "(0001)", "cells_in_the_ending": 1, "outer_planes_before_relaxing": "Li, P at 1.0 Å, Ce at 2.5 Å", "on_the_relaxed_bare_face": "each element's outermost atom lies at a depth of 0.0 Å for Li, 0.8 Å for P and 2.4 Å for Ce", "note": "The lattice lengths are the unstrained crystal's, and the bare levels the strained film's.", "hse06_gap_eV": 1.44, "r2scan_rvv10_gap_without_spin_orbit_coupling_eV": 0.93, "spin_orbit_coupling_included": true, "bare_ionisation_energy_eV": 3.97, "bare_electron_affinity_eV": 2.53}, "fit": "3 cells of Li₂CeP₂(0001) on 4 of ZrO₂(111), with [01-10] along [10-1], in 44.7 Å² and 144 atoms; the film is strained by +0.2% and +0.2% in the plane and +0.0% along its normal", "values": {"valence_offset_eV": 2.68, "conduction_offset_eV": -0.88, "work_of_separation_J_per_m2": 0.65, "shortest_distance_across_A": 1.93, "interface_dipole_eV": -1.23, "alignment": "straddling (type I), with the lower conduction edge in Li₂CeP₂ and the higher valence edge in Li₂CeP₂"}, "standard_errors": {}, "definitions": {"valence_offset_eV": "The film's valence edge less the substrate's.", "conduction_offset_eV": "The film's conduction edge less the substrate's.", "work_of_separation_J_per_m2": "The energy to part the interface into two relaxed slabs, with the film still strained.", "shortest_distance_across_A": "The shortest distance between an atom of the substrate and one of the film.", "interface_dipole_eV": "How far joining raises the film's levels against the substrate's, from where a common vacuum level puts them."}, "search": ["the learned potential PET-MAD, with D3's dispersion, relaxed 32 placings, and has a work of separation of 0.80 J/m² for this one", "ZrO₂ ends, before relaxing and in one cell of its face, in O, Zr at 0.7 Å, O at 1.5 Å, O at 2.9 Å", "Li₂CeP₂ ends, before relaxing and in one cell of its face, in Li, P at 1.0 Å, Ce at 2.5 Å"], "other_endings": [], "bonding": "shortest distance across 1.93 Å (Li–O, the film's atom first); contacts within 1.17 times their covalent radii and 0.7 Å of both atoms' shortest: Li–O 6.7 per nm² at 1.93–1.98 Å, P–Zr 2.2 per nm² at 3.01 Å", "structure": {"cell_A": [[7.185, 0.0, 0.0], [-3.593, 6.223, 0.0], [0.0, 0.0, 60.48]], "symbols": "O Zr O O Zr O O Zr O O Zr O O Zr O O Zr O O Zr O O Zr O O Zr O O Zr O O Zr O O Zr O O Zr O O Zr O O Zr O O Zr O O Zr O O Zr O O Zr O O Zr O O Zr O O Zr O O Zr O O Zr O O Zr O O Zr O O Zr O O Zr O Li P Ce P Li Li P Ce P Li Li P Ce P Li Li P Ce P Li Li P Ce P Li Li P Ce P Li Li P Ce P Li Li P Ce P Li Li P Ce P Li Li P Ce P Li Li P Ce P Li Li P Ce P Li", "substrate_atoms": 84, "positions_from_the_learned_potential_A": [[0.0, 2.07, 7.33], [3.59, 6.21, 8.13], [1.8, 1.04, 8.87], [3.59, 6.22, 10.27], [1.79, 1.03, 11.02], [0.0, 2.07, 11.75], [1.8, 1.04, 13.22], [0.0, 2.07, 13.95], [-0.0, 0.0, 14.68], [0.0, 2.07, 16.15], [-0.0, 0.0, 16.88], [1.8, 1.04, 17.62], [-0.0, 0.0, 19.08], [1.8, 1.04, 19.82], [0.0, 2.07, 20.55], [1.81, 1.05, 22.01], [-0.0, 2.08, 22.72], [0.07, 0.04, 23.5], [-0.1, 2.1, 24.98], [-0.01, 0.03, 25.59], [1.82, 1.07, 26.3], [-1.79, 5.19, 7.33], [5.39, 3.1, 8.13], [0.0, 4.15, 8.87], [5.39, 3.11, 10.27], [-0.0, 4.15, 11.02], [-1.8, 5.18, 11.75], [-0.0, 4.15, 13.22], [-1.8, 5.19, 13.95], [5.39, 3.11, 14.68], [-1.8, 5.19, 16.15], [-1.8, 3.11, 16.88], [-0.0, 4.15, 17.62], [-1.8, 3.11, 19.08], [-0.0, 4.15, 19.82], [-1.8, 5.19, 20.55], [0.04, 4.16, 22.04], [-1.8, 5.18, 22.72], [-1.77, 3.14, 23.45], [-1.85, 5.1, 25.01], [5.35, 3.11, 25.65], [0.06, 4.25, 26.52], [3.6, 2.07, 7.33], [-0.0, 6.21, 8.13], [5.39, 1.04, 8.87], [0.0, 6.22, 10.27], [5.38, 1.03, 11.02], [3.59, 2.07, 11.75], [5.39, 1.04, 13.22], [3.59, 2.07, 13.95], [3.59, 0.0, 14.68], [3.59, 2.07, 16.15], [3.59, 0.0, 16.88], [5.39, 1.04, 17.62], [3.59, 0.0, 19.08], [5.39, 1.04, 19.82], [3.59, 2.07, 20.55], [5.37, 1.01, 22.07], [3.58, 2.07, 22.72], [-0.08, 6.21, 23.54], [3.7, 2.09, 24.92], [3.6, 0.01, 25.63], [5.43, 0.93, 26.56], [1.8, 5.19, 7.33], [1.79, 3.1, 8.13], [3.59, 4.15, 8.87], [1.8, 3.11, 10.27], [3.59, 4.15, 11.02], [1.8, 5.18, 11.75], [3.59, 4.15, 13.22], [1.8, 5.19, 13.95], [1.8, 3.11, 14.68], [1.8, 5.19, 16.15], [1.8, 3.11, 16.88], [3.59, 4.15, 17.62], [1.8, 3.11, 19.08], [3.59, 4.15, 19.82], [1.8, 5.19, 20.55], [3.55, 4.15, 22.07], [1.79, 5.18, 22.71], [1.78, 3.05, 23.55], [1.83, 5.21, 24.86], [1.78, 3.13, 25.64], [3.47, 4.04, 26.56], [1.83, 5.12, 53.15], [3.03, 3.05, 52.3], [4.23, 5.12, 50.76], [1.83, 5.12, 49.23], [3.02, 3.04, 48.28], [1.83, 5.11, 46.68], [3.02, 3.04, 45.7], [4.22, 5.12, 44.17], [1.83, 5.12, 42.63], [3.02, 3.04, 41.65], [1.83, 5.11, 40.05], [3.02, 3.04, 39.07], [4.22, 5.12, 37.54], [1.83, 5.12, 36.01], [3.02, 3.04, 35.03], [1.83, 5.11, 33.43], [3.03, 3.05, 32.49], [-2.94, 5.15, 30.96], [1.82, 5.11, 29.57], [3.21, 3.36, 28.41], [1.83, 0.97, 53.15], [-0.57, 5.12, 52.3], [4.23, 0.97, 50.76], [1.83, 0.97, 49.23], [-0.57, 5.12, 48.28], [1.83, 0.97, 46.68], [-0.57, 5.12, 45.7], [4.22, 0.97, 44.17], [1.83, 0.97, 42.63], [-0.57, 5.12, 41.65], [1.83, 0.97, 40.05], [-0.57, 5.12, 39.07], [4.22, 0.97, 37.54], [1.83, 0.97, 36.01], [-0.57, 5.12, 35.03], [1.83, 0.97, 33.43], [-0.57, 5.1, 32.49], [4.19, 0.96, 30.97], [1.84, 0.96, 29.45], [-0.36, 4.78, 28.4], [5.42, 3.05, 53.15], [6.62, 0.97, 52.3], [0.63, 3.05, 50.76], [5.42, 3.04, 49.23], [6.62, 0.97, 48.28], [5.42, 3.04, 46.68], [6.62, 0.97, 45.7], [0.63, 3.04, 44.17], [5.42, 3.04, 42.63], [6.62, 0.97, 41.65], [5.42, 3.04, 40.05], [6.62, 0.97, 39.07], [0.63, 3.04, 37.54], [5.42, 3.04, 36.01], [6.62, 0.97, 35.03], [5.42, 3.04, 33.43], [6.61, 0.97, 32.5], [0.65, 3.0, 30.96], [5.42, 3.05, 29.48], [6.14, 0.97, 28.39]], "relaxed_positions_A": [[0.0, 2.07, 7.33], [3.59, 6.21, 8.13], [1.8, 1.04, 8.87], [3.59, 6.22, 10.27], [1.79, 1.03, 11.02], [0.0, 2.07, 11.75], [1.8, 1.04, 13.22], [0.0, 2.07, 13.95], [0.0, 0.0, 14.68], [0.0, 2.07, 16.15], [0.0, 0.0, 16.88], [1.8, 1.04, 17.62], [0.0, 0.0, 19.08], [1.8, 1.04, 19.82], [0.0, 2.07, 20.55], [1.82, 1.05, 21.95], [-0.02, 2.1, 22.75], [0.13, 0.1, 23.54], [-0.26, 2.17, 25.04], [-0.01, 0.06, 25.58], [1.82, 1.06, 26.16], [-1.79, 5.19, 7.33], [5.39, 3.1, 8.13], [0.0, 4.15, 8.87], [5.39, 3.11, 10.27], [-0.0, 4.15, 11.02], [-1.8, 5.18, 11.75], [0.0, 4.15, 13.22], [-1.8, 5.19, 13.95], [5.39, 3.11, 14.68], [-1.8, 5.19, 16.15], [-1.8, 3.11, 16.88], [0.0, 4.15, 17.62], [-1.8, 3.11, 19.08], [0.0, 4.15, 19.82], [-1.8, 5.19, 20.55], [0.11, 4.21, 22.04], [-1.81, 5.16, 22.77], [-1.78, 3.12, 23.05], [-1.96, 4.91, 25.05], [5.31, 3.11, 26.19], [0.07, 4.3, 26.58], [3.6, 2.07, 7.33], [-0.0, 6.21, 8.13], [5.39, 1.04, 8.87], [0.0, 6.22, 10.27], [5.38, 1.03, 11.02], [3.59, 2.07, 11.75], [5.39, 1.04, 13.22], [3.59, 2.07, 13.95], [3.59, 0.0, 14.68], [3.59, 2.07, 16.15], [3.59, 0.0, 16.88], [5.39, 1.04, 17.62], [3.59, 0.0, 19.08], [5.39, 1.04, 19.82], [3.59, 2.07, 20.55], [5.36, 0.91, 22.07], [3.61, 2.07, 22.78], [-0.16, 6.23, 23.61], [3.89, 2.13, 24.95], [3.64, 0.04, 25.65], [5.43, 0.84, 26.65], [1.8, 5.19, 7.33], [1.79, 3.1, 8.13], [3.59, 4.15, 8.87], [1.8, 3.11, 10.27], [3.59, 4.15, 11.02], [1.8, 5.18, 11.75], [3.59, 4.15, 13.22], [1.8, 5.19, 13.95], [1.8, 3.11, 14.68], [1.8, 5.19, 16.15], [1.8, 3.11, 16.88], [3.59, 4.15, 17.62], [1.8, 3.11, 19.08], [3.59, 4.15, 19.82], [1.8, 5.19, 20.55], [3.47, 4.19, 22.07], [1.78, 5.18, 22.72], [1.77, 2.97, 23.61], [1.84, 5.2, 24.85], [1.72, 3.15, 25.66], [3.34, 3.96, 26.69], [1.79, 5.12, 53.17], [3.0, 3.04, 52.32], [4.19, 5.12, 50.78], [1.8, 5.12, 49.25], [2.99, 3.04, 48.3], [1.8, 5.11, 46.7], [2.99, 3.04, 45.72], [4.19, 5.11, 44.19], [1.8, 5.11, 42.65], [2.99, 3.04, 41.67], [1.8, 5.11, 40.07], [2.99, 3.04, 39.1], [4.19, 5.11, 37.56], [1.8, 5.11, 36.03], [2.99, 3.04, 35.05], [1.8, 5.11, 33.45], [3.0, 3.05, 32.47], [-2.97, 5.14, 30.94], [1.79, 5.11, 29.61], [3.05, 3.29, 28.47], [1.79, 0.97, 53.17], [-0.6, 5.12, 52.32], [4.19, 0.97, 50.78], [1.8, 0.97, 49.25], [-0.6, 5.11, 48.3], [1.8, 0.96, 46.7], [-0.6, 5.11, 45.72], [4.19, 0.96, 44.19], [1.8, 0.97, 42.65], [-0.6, 5.11, 41.67], [1.8, 0.96, 40.07], [-0.6, 5.11, 39.1], [4.19, 0.96, 37.56], [1.8, 0.97, 36.03], [-0.6, 5.11, 35.05], [1.8, 0.96, 33.45], [-0.6, 5.1, 32.47], [4.15, 0.97, 30.95], [1.8, 0.96, 29.38], [-0.36, 4.9, 28.42], [5.39, 3.04, 53.17], [6.59, 0.97, 52.32], [0.6, 3.04, 50.78], [5.39, 3.04, 49.25], [6.59, 0.96, 48.3], [5.39, 3.04, 46.7], [6.59, 0.96, 45.72], [0.6, 3.04, 44.19], [5.39, 3.04, 42.65], [6.59, 0.96, 41.67], [5.39, 3.04, 40.07], [6.59, 0.96, 39.1], [0.6, 3.04, 37.56], [5.39, 3.04, 36.03], [6.59, 0.96, 35.05], [5.39, 3.04, 33.45], [6.57, 0.97, 32.47], [0.6, 3.0, 30.94], [5.39, 3.06, 29.19], [6.23, 0.88, 28.43]], "largest_force_eV_per_A": 0.064}, "run_times": ["structure search with the learned potential PET-MAD and D3 (144 atoms): 341 s on 16 vCPUs (Intel Xeon).", "r²SCAN+rVV10 potentials and edges of a bulk crystal in our DFT code (3 atoms): 3 s on 16 vCPUs (AMD EPYC).", "HSE06 band edges of a bulk crystal in our DFT code (3 atoms): 7 s on 16 vCPUs (Intel Xeon).", "r²SCAN+rVV10 potentials and edges of a bulk crystal in our DFT code (5 atoms): 5 s on 16 vCPUs (AMD EPYC).", "HSE06 band edges of a bulk crystal in our DFT code (5 atoms): 21 s on 16 vCPUs (Intel Xeon).", "r²SCAN+rVV10 relaxation of a slab in our DFT code, 4 runs (60 to 144 atoms): 212 to 6,956 s each on 16 vCPUs (AMD EPYC, Intel Xeon).", "r²SCAN+rVV10 single point of a slab in our DFT code, 2 runs (60 to 144 atoms): 204 to 2,060 s each on 16 vCPUs (AMD EPYC).", "r²SCAN+rVV10 relaxation of a slab in our DFT code (84 atoms): 114 s on 16 vCPUs (AMD EPYC).", "r²SCAN+rVV10 single point of a slab in our DFT code (84 atoms): 45 s on 16 vCPUs (AMD EPYC)."]}